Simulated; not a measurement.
{"property": "local vibrational modes of a defect", "host": "zinc-blende InP", "formula": "InP", "defect": "O on a site of P", "symbol": "O_P", "charge": "0", "space_group_of_the_host": "F-43m", "series": ["Local modes of an atom on a site of P in zinc-blende InP", "Local modes of O_P in zinc-blende InP, by charge", "Local modes of O_P(0) across hosts"], "method": "Every value is calculated by DFT, and not measured, in the plane-wave PAW program VASP 6.6.1, and is in the meta-GGA r²SCAN unless it's under another method's name. The cell has 64 sites, on the lattice of r²SCAN in our DFT code, with a shifted 2×2×2 k-mesh, a cutoff of 500 eV and the PAW files In_d, O_GW_new and P_GW. Each run began with a rough one in PBEsol. The form and spin that it starts from were the lowest at this charge in HSE06, in a search of many sites, shapes and spins in our DFT code, on an earlier build, in which this charge is stable for some Fermi levels. That leaves out states whose carrier spreads into the host's bands. Such a search misses a lower form in about 4% of cases. r²SCAN relaxed that start, and moved the light atom (O#1) by ±0.02 Å along three axes. The other force constants began as the perfect supercell's in r²SCAN, with guessed springs for new bonds. Those that a local mode needs were then calculated, by further moves along it, until at least 95% of it lay along calculated moves. That analysis is by our own code. To compare methods, the GGAs PBEsol and RPBE were each set to relax the defect in that cell, and to move it there along the highest of those modes, up to three (only the highest of a degenerate set), allowing for a small change in their shape. All keep that one lattice. Each method's own would change its values. There is no dispersion term, spin–orbit coupling, temperature or zero-point expansion of the lattice.", "lab_check": "For modes of heavier atoms, r²SCAN passed a check against 45 measured lines in semiconductors, with none in an oxide. It found no mode for one. Its harmonic values of the rest were 2.0% off on average and 9% at worst, and its changes between defects in one host were 8% off, with the right sign in 269 of the 270 that were over 3%. HSE06 was about 2% off, and PBEsol and RPBE 3 to 4% too low. Over both H and heavier atoms, 45 isotope shifts were 4.6% off. Most of the measured lines were read in abstracts, reviews and tables, and no mode in a gap of the host's bands was among them.", "known_error": "No larger cell was tried in this host. In silicon, a cell of this size with this k-mesh mostly gave wavenumbers up to 3% lower than one of 216 sites, and another structure for H beside Pt or Ag. Harder PAW files at 950 eV changed 115 defects' modes by 0.5% on average and 7% at most. Moving every atom changed three defects' by at most 0.2%. A mode near a band's edge can count as local in one cell and not in another, and one can be missed if it's weakly localised, above all in a gap, or if it lies mostly on a displaced neighbour. Under 1,000 cm⁻¹ HSE06's values, which come from its forces, are now and then rough. ", "definitions": "A local mode here lies outside the perfect crystal's phonon bands (over 1% above their top, or in a gap and 2.5% clear of them), and has at least 30% of its kinetic energy on the light atoms and their neighbours. The defect's other atoms may have modes of their own, which are given apart, and only where they were calculated and lie over 2% above the bands. The point group is that of the atoms within about 3 Å of the defect, to 0.05 Å. Modes that it makes degenerate are given as one, at their mean, since the cell's shape and its k-points can split them, and can lower the point group too. Wavenumbers are harmonic unless they're called anharmonic, and are for each element's commonest isotope. Whether a mode shows in infrared absorption or Raman scattering isn't calculated. A light atom's force constants and own wavenumbers are with every other atom held, along its three principal axes, and aren't lines of a spectrum. Its quartiles are those of the wavenumbers among which its kinetic energy along that axis is shared once all atoms move. Inside the host's bands these are rough, since they rest mostly on the perfect crystal's force constants, and are no sharp lines. A small v is a vacancy.", "notes": ["In a cell of 64 sites with one k-point the highest compared wavenumber moved by +16%, so the methods aren't compared there, and HSE06 wasn't run.", "Its values may then still depend on the cell's size and the k-points."], "structure_in_r²SCAN": {"shape": "One O lies on a 4-fold site of P, with 4 In at 2.32 Å.", "point_group": "Td", "atoms_Å": {"O#1": "0.000 0.000 0.000", "In#2": "1.339 -1.338 1.338", "In#3": "-1.340 -1.339 -1.339", "In#4": "-1.340 1.339 1.338", "In#5": "1.339 1.340 -1.340"}, "largest_force_left_eV/Å": 0.005}, "electrons_in_r²SCAN": {"net_spin_μB": 1, "moments_in_the_atoms'_spheres_μB": {"In#2": 0.05, "In#3": 0.05, "In#4": 0.05, "In#5": 0.05}, "least_gap_within_one_spin_at_the_k_point_eV": 0.93, "energies_of_other_net_spins_above_it_unrelaxed_eV": {"3 μB": 2.01}}, "top_of_the_host's_phonon_bands_in_r²SCAN": "341 cm⁻¹, from the force constants of a perfect cell of 216 sites. Those lack the long-range field of the longest longitudinal optical waves, which may lie higher, or in a gap. Without that field a gap among the optical bands can also close, and a mode in it then isn't listed.", "local_modes": [{"r²SCAN_wavenumber_cm⁻¹": 246, "degeneracy": 3, "split_in_this_cell_into_cm⁻¹": [247, 246, 245], "lies": "in the gap between the host's phonon bands, from 179 to 295 cm⁻¹", "shares_of_its_kinetic_energy": {"O#1": 0.92}, "isotopes_in_r²SCAN": [{"change": "¹⁸O in place of ¹⁶O at O#1", "wavenumber_cm⁻¹": 233, "shift_cm⁻¹": -13.0}], "by_method_cm⁻¹": {"r²SCAN": 247, "PBEsol": 252, "RPBE": 255}, "methods'_range_as_%_of_their_mean": 3.3}], "light_atoms_in_r²SCAN": [{"atom": "O#1", "neighbours_Å": {"In#2": 2.318, "In#4": 2.319, "In#3": 2.319, "In#5": 2.321}, "principal_axes": [{"axis": "-0.66 0.50 -0.56", "force_constant_eV/Å²": 3.45, "own_wavenumber_cm⁻¹": 242, "quartiles_cm⁻¹": [250, 250, 250]}, {"axis": "-0.03 0.73 0.68", "force_constant_eV/Å²": 3.42, "own_wavenumber_cm⁻¹": 241, "quartiles_cm⁻¹": [250, 250, 250]}, {"axis": "0.75 0.46 -0.47", "force_constant_eV/Å²": 3.39, "own_wavenumber_cm⁻¹": 240, "quartiles_cm⁻¹": [240, 240, 240]}]}], "bonds_by_method_Å": {"mean from O#1 to In#2, In#4, In#3 and In#5": {"r²SCAN": 2.319, "PBEsol": 2.322, "RPBE": 2.329}}, "host_crystal": {"primitive_cell_Å": ["2.9534 -2.9534 0.0000", "-2.9534 0.0000 -2.9533", "2.9534 2.9534 0.0000"], "supercell_matrices": {"64 sites": [[-2, -4, -2], [-2, 0, 2], [-2, 0, -2]]}}, "run_times": ["r²SCAN relaxation, force constants and local modes, in VASP, in the small cell, on a 2×2×2 k-mesh (64 atoms): 8,738 s on 32 vCPUs (AMD EPYC).", "r²SCAN relaxation and displacements, in VASP, in the small cell (64 atoms): 1,361 s on 16 vCPUs (AMD EPYC).", "PBEsol relaxation and displacements, in VASP, in the small cell, on a 2×2×2 k-mesh (64 atoms): 1,122 s on 32 vCPUs (AMD EPYC).", "RPBE relaxation and displacements, in VASP, in the small cell, on a 2×2×2 k-mesh (64 atoms): 1,635 s on 32 vCPUs (Intel Xeon).", "r²SCAN single point at another spin, in VASP, in the small cell, on a 2×2×2 k-mesh (64 atoms): 459 s on 32 vCPUs (Intel Xeon)."]}